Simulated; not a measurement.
{"formula": "LaEuTe4", "space_group": "P4mm", "property": "Bader charges", "method": {"name": "r²SCAN+rVV10, with Bader's analysis of the density", "program": "our DFT code", "known_error": "In our tests on over 100 crystals, our DFT code's and VASP's mean charges of an element differed by 0.01 e in the median, and by about 0.3 e at most, in perchlorates, where our DFT code's match a calculation with all the electrons."}, "notes": ["Sites are numbered by element in the order of the structure's list, and are given only where an element's atoms differ by 0.05 e or more.", "A Bader charge is not an oxidation state: in a salt it's usually smaller, and in an alloy it also counts how the atoms share the space.", "Our own script averages the atoms' charges, and gives any maximum of the density on a bond between two like atoms of a non-metal or metalloid to those atoms.", "Electrons between the atoms, as in an electride, count as an atom's unless the density has a maximum there.", "The values leave out spin–orbit coupling.", "The remaining notes are on the crystal's structure and ground state.", "r²SCAN puts Eu's filled 4f levels too high, which narrows the gap of a compound of divalent Eu or closes it, and its volume can be 5% too small."], "caution": "The crystal's structure or ground state is in some doubt; see the notes after the results.", "values": {"mean_charges_e": {"La": 1.69, "Eu": 1.49, "Te": -0.79}, "charges_of_unlike_sites_e": {"Te1": -1.17, "Te2": -1.13, "Te3": -0.44}, "mean_basin_volumes_Å3": {"La": 22.4, "Eu": 20.4, "Te": 36.5}}, "structure": {"cell": {"a": 4.473, "c": 9.425}, "sites": [["La", "1a", 0, 0, 0], ["Eu", "1b", 0.5, 0.5, 0.4328], ["Te", "1a", 0, 0, 0.3508], ["Te", "1b", 0.5, 0.5, 0.0853], ["Te", "2c", 0.5, 0, 0.7206]], "relaxed_in": "r²SCAN+rVV10", "starting_structure": "a guess, made by putting other elements into another crystal's structure, and relaxing or resizing it with learned potentials"}, "ground_state": {"method": "r²SCAN+rVV10", "program": "our DFT code", "energy_above_hull_meV_per_atom": 0, "magnetic_order": "ferromagnetic", "kind_of_order_is_decided_in_this_method": false}, "notes_on_the_results": {"notes": ["The remaining notes are on the crystal's structure and ground state.", "The magnetic order is undecided, since the lowest states are too close to rank with confidence.", "r²SCAN+rVV10 can choose the wrong magnetic order in a metal."]}, "run_times": {"this_property": ["Our DFT code, r²SCAN+rVV10 single point with Bader charges (6 atoms, 512 k-points, spin-polarised): 3.1 min on 4 vCPUs (Intel Xeon)."]}}